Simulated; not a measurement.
{"reaction": "Ga(CH3)3 + F → Ga(CH2)(CH3)2 + HF", "what": "Abstraction in the gas: F takes H from C.", "about": "One reaction of two uncharged molecules in the gas. The first is a precursor for atomic layer or chemical vapour deposition, a fragment of one or the product of its earlier exchanges, and the other a co-reactant, etchant, by-product or radical that it may meet. Such reactions run where doses overlap, and are only analogues of those on a surface. The reaction was listed by rule, so the same pair may react faster in another way, and its molecules may never have been made. Each is taken as a monomer, though some, such as BH3 and many of Al's, dimerise. Formulas show which atoms are joined, and no multiple bonds.", "method": {"program": "PySCF 2.15.1, in Gaussian basis sets with density fitting. Elements beyond Kr have scalar-relativistic core potentials, and lighter ones no relativity.", "search": "The learned potential OrbMol-v2 searched each molecule's shapes, conformers and spins. It sought the path from random guesses with the bonds half made, and by drawing the free molecules together, and followed each saddle down on both sides. Isomers of one complex are taken to interconvert freely.", "structures": "The lowest few forms of each molecule and the lowest path's saddles were relaxed in ωB97X-D3(BJ), in def2-TZVP with def2-SVP on C and H. So were that path's intermediates, and the reactants' complex and the deepest one where the potential binds them by over 34 kJ/mol, in one whole spin. That functional also gave the harmonic vibrations (by finite differences), the dipoles, the Mayer bond orders and the Hirshfeld charges, whose free atoms are spherical, spin-restricted Hartree–Fock ones.", "energies": "Single points on those structures in def2-TZVPD, with no counterpoise correction. ωB97M-V is the main method, and each molecule has the spin that is lowest in it. Open shells are unrestricted, and so is a singlet saddle, pair's complex or molecule with a partly filled d shell, where ωB97X-D3(BJ) finds that lower. Those states were tested for stability only in that functional, from which the others start. The d⁰ molecules of Cr, Ru and Os were tested too, unless a doubt says otherwise, but are taken as open shells only where all four functionals prefer that by 8 kJ/mol or more, since exact exchange favours it. Other singlet molecules are restricted and untested. r²SCAN has no exact exchange, and usually puts barriers too low. Spin–orbit coupling is left out, but for the levels of free O, OH and halogen atoms, which are from separate first-order PBE0 runs in our DFT code.", "CCSD(T)": "On restricted Hartree–Fock orbitals with a frozen core, in def2-TZVPP, plus MP2's change on going to def2-QZVPP. It isn't extrapolated to a complete basis. Transition metals' outer s and p shells, and the d shells of Ga to Br and In to I, are correlated in these valence bases with no counterpoise correction, which overbinds their saddles and complexes (by up to 26 kJ/mol, or 39%, in a few tests in MP2).", "thermal_terms": "Ideal gases at 1 bar, of rigid rotors with unscaled harmonic vibrations, each in one conformer. The entropy of modes under about 100 cm⁻¹ is damped by Grimme's formula. All the methods share these terms.", "rates": "Transition-state theory from the free reactants over each saddle, with Eckart's tunnelling. That is in series with their meeting, as hard spheres 5 Å across, and with the products' parting, by detailed balance with such a meeting (or for a single product, with its falling apart at kT/h). They're forward rates, in the limit of high pressure, with any complex in a steady state. An error of 10 kJ/mol changes one eightfold at 300 °C. The shared entropies' error can be tenfold too, and isn't in the spread."}, "known_errors": ["Against measurements on small molecules, ωB97M-V missed three of our five marks. Its reaction enthalpies are off by 7 kJ/mol on average (8%) in 27 cases with no transition metal, which passed, and by 20 (24%) in 14 with one, which missed. Its 16 rates of abstraction are off threefold on average, which passed. Its 12 other rates are off twentyfold, and their changes between like cases by 106%, which missed. The worst are its only two of transition metals: Ti(NMe2)4 with NH3 is ten million times too slow, for no known reason, and Fe(CO)4 with H2, which changes spin, 20,000 times too fast. Its 20 activation energies are off by 7 kJ/mol (42%), which missed. In that order CCSD(T), which lacks that Ti case, is off by 6%, 16%, elevenfold, eightfold and 21%. Four more cases have no calculated rate. Nearly all the rates are of silanes and germanes, and none is of Mo, W, Ru, Rh or Ir, nor of an exchange between centres, a silylation, an addition to an oxo or a transfer of O.", "In 47 random cases with a rate, most of them small, a separate search from other random starts gave one over ten times higher in 1 (2%), by 300,000 times, and over ten times lower in 2.", "DFT refines only the potential's lowest saddle for a stage, unless that fails. "], "molecules": {"Ga(CH3)3": {"spin": "singlet", "reacting_bonds": ["C–H 1.10 Å, order 0.95"], "charges_e": ["Ga +0.52", "C -0.29"], "dipole_D": 0.0, "symmetry_number": 6}, "F": {"spin": "doublet", "dipole_D": 0.0, "symmetry_number": 1}, "Ga(CH2)(CH3)2": {"spin": "doublet", "charges_e": ["Ga +0.49"], "dipole_D": 0.1, "symmetry_number": 2}, "HF": {"spin": "singlet", "reacting_bonds": ["F–H 0.93 Å, order 0.97"], "charges_e": ["F -0.22"], "dipole_D": 1.9, "symmetry_number": 1}}, "reaction_enthalpy_at_298_K_kJ_mol": {"ωB97M-V": -145.4, "PW6B95-D3(BJ)": -144.8, "PBE0-D3(BJ)": -145.5, "r²SCAN-D4": -157.6, "CCSD(T)": -152.7, "range": "12.8 kJ/mol, 9% of their mean size", "signs": "agree"}, "of_which_zero_point_kJ_mol": -8.6, "reaction_entropy_at_298_K_J_mol_K": 22.2, "ωB97M-V_reaction_free_energy_at_1_bar_kJ_mol": {"100 °C": -154.1, "200 °C": -157.0, "300 °C": -160.0, "400 °C": -163.0}, "paths": [{"whole_spin": "doublet", "tries": 312, "path": "The lowest found. A lower one may exist.", "stages": [{"saddle_between": "the reactants' complex and the products' complex, by descents in DFT", "imaginary_mode_cm-1": "778i", "enthalpy_over_the_free_reactants_at_298_K_kJ_mol": {"ωB97M-V": -152.7, "PW6B95-D3(BJ)": -154.1, "PBE0-D3(BJ)": -160.0, "r²SCAN-D4": -186.0, "CCSD(T)": -152.3, "range": "33.7 kJ/mol, 21% of their mean size", "signs": "agree"}, "of_which_zero_point_kJ_mol": -8.9, "entropy_at_298_K_J_mol_K": -126.4, "parting": ["C–H 1.45 Å, order 0.43"], "forming": ["F–H 1.13 Å, order 0.49"], "other_bonds_between_the_two": ["Ga–F 2.10 Å, order 0.38"], "charge_on_the_first_reactants_atoms_e": 0.22, "spin_on_them": 0.95, "structure_Å": "Ga 0.00 0.00 0.00; C 0.37 -1.91 0.18; H 1.45 -2.10 0.20; H -0.06 -2.47 -0.66; H -0.07 -2.31 1.11; C -1.66 0.98 -0.35; H -2.19 0.55 -1.21; H -2.33 0.94 0.52; H -1.44 2.04 -0.57; C 1.39 1.17 1.09; H 1.60 1.06 -0.34; H 1.10 2.16 1.47; H 2.12 0.68 1.75; F 1.39 0.72 -1.40"}], "lowest_complexes_found": [{"what": "the reactants' complex", "enthalpy_over_the_free_reactants_at_298_K_kJ_mol": {"ωB97M-V": -271.0, "PW6B95-D3(BJ)": -274.3, "PBE0-D3(BJ)": -269.3, "r²SCAN-D4": -297.2, "range": "27.9 kJ/mol, 10% of their mean size", "signs": "agree"}, "entropy_at_298_K_J_mol_K": -97.3, "parting": ["C–H 1.09 Å, order 0.96"], "forming": ["F–H 2.61 Å, order 0.00"], "other_bonds_between_the_two": ["Ga–F 1.79 Å, order 0.90"], "charge_on_the_first_reactants_atoms_e": 0.35, "spin_on_them": 0.99}]}], "rates": {"°C": [100, 200, 300, 400], "log10_rate_constant_cm3_per_molecule_and_s": {"ωB97M-V": [-9.3, -9.2, -9.2, -9.1], "PW6B95-D3(BJ)": [-9.3, -9.2, -9.2, -9.1], "PBE0-D3(BJ)": [-9.3, -9.2, -9.2, -9.1], "r²SCAN-D4": [-9.3, -9.2, -9.2, -9.1], "CCSD(T)": [-9.3, -9.2, -9.2, -9.1], "range": [0.0, 0.0, 0.0, 0.0]}, "ωB97M-V_log10_chance_per_collision": [0.0, 0.0, 0.0, 0.0], "ωB97M-V_limited_at_300_°C_by": "the reactants' meeting, so this is only a ceiling, and the need to line up can make the real rate far lower", "ωB97M-V_tunnelling_factor_at_the_highest_saddle": [1.0, 1.0, 1.0, 1.0]}, "doubts": ["Some of these results are doubtful; see the notes after them."], "notes_on_the_results": {"doubts": ["Its highest saddle lies below the free reactants in electronic energy, where transition-state theory overstates the rate. No barrier was sought on the way into the complex before it.", "At 100 °C and 1 bar a complex's free energy in ωB97M-V is 81 kJ/mol under both the free reactants' and the products'. So once collisions have cooled it the pair can be held there, and the products may come far more slowly than this rate, which counts only free reactants."]}, "run_times": ["search over shapes, conformers and spins, with the learned potential OrbMol-v2, 3 runs (2 to 13 atoms): 12 to 23 s each on 4 vCPUs (AMD EPYC, Intel Xeon).", "ωB97X-D3(BJ) relaxations and vibrations, and single points in four functionals, in PySCF, 4 runs (1 to 13 atoms): 7 to 506 s each on 4 vCPUs (AMD EPYC, Intel Xeon).", "search for a reaction's path, with the learned potential OrbMol-v2, 2 runs (14 atoms): 198 to 470 s each on 16 vCPUs (AMD EPYC, Intel Xeon).", "ωB97X-D3(BJ) saddle search and vibrations, and single points in four functionals, in PySCF (14 atoms): 1,646 s on 8 vCPUs (AMD EPYC).", "ωB97X-D3(BJ) relaxation of a complex, its vibrations, and single points in four functionals, in PySCF (14 atoms): 624 s on 8 vCPUs (AMD EPYC).", "CCSD(T) in a triple-zeta basis, and MP2 in that and a quadruple-zeta one, in PySCF, 2 runs (12 to 14 atoms): 1,680 to 6,989 s each on 16 vCPUs (AMD EPYC).", "CCSD(T) in a triple-zeta basis, and MP2 in that and a quadruple-zeta one, in PySCF (13 atoms): 567 s on 8 vCPUs (Intel Xeon).", "CCSD(T) in a triple-zeta basis, and MP2 in that and a quadruple-zeta one, in PySCF, 2 runs (1 to 2 atoms): 4 to 5 s each on 4 vCPUs (AMD EPYC, Intel Xeon)."]}